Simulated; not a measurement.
{"film": "amorphous In–Ga–Zn oxide (In:Ga:Zn = 1:3:2)", "defect": "one H in an oxygen vacancy", "series": "Single H atoms in oxygen vacancies in amorphous In–Ga–Zn oxide (In:Ga:Zn = 1:3:2), from site to site", "method": "Plane-wave PAW DFT in our DFT code, at the one k-point (¼, ¼, ¼) and at the film's own fixed lattice. r²SCAN found the structures, with the middle of a smooth cutoff at 330 eV in the searches and then at 540 eV. HSE06, DD-PBE0 and HISS are single points at those structures, at 510 eV. DD-PBE0 has 1/ε∞ = 0.294 of exact exchange, by the film's calculated ε∞, and HISS is a double range-separated hybrid. An even number of electrons was relaxed without spin, and then tested for a lower magnetic state in r²SCAN, but in the hybrids only at saddles with a narrow gap. \"HSE06, relaxed\" is no single point, but has each structure converged again in HSE06. At each charge DFT relaxed starting structures about the site, and for a full shell that stayed there a learned potential proposed more. The lowest form at the site was taken, which needn't be the lowest in the cell. Where hops were searched, it then settled, step by step, into any lower minimum that it reaches with its electrons kept, either over less than 0.2 eV or, if that minimum is no hop away, by a way no higher than its lowest hop. Values are for the settled form unless they say otherwise. Only forms with the H on metal were searched, and a hydroxyl beside trapped electrons may lie lower. Further electrons count as the defect's if a metal within 4.2 Å of the H has a good share of them, so their trap may be a new bond beside it. Some starts at −1 moved metals or an O by 1 to 3 Å to make room for one, and how fast such a form arises is unknown. The learned potential followed up only the first round of those starts, and only where that gave a new or lower form. A hop moves an O or H by over 1.5 Å to another site, or changes what an H is bonded to. It keeps any trapped electrons at every minimum and saddle on its way, and in r²SCAN has a barrier back of at least 0.15 eV. Its barrier is r²SCAN's highest saddle over the start, with no zero-point energy or correction for images. Where it has several, those within 0.1 eV of that one were tested too, and some lower ones, as where its prefactor is large. Its rate adds the waiting time over any of them that lengthens the wait by a quarter or more in some method. An untested one may still be the slowest. A rate is along that one way, and counts no time in any minimum but the start. A hop's end may fall further. A single hop may be undone, so these aren't the activation energies of diffusion. Climbing-image nudged elastic bands (NEBs) ran towards the likeliest neighbouring minima. A saddle was sought at each hump, and any that converged was relaxed down both sides, until saddles, or NEBs with no hump, joined the two ends, or a few rounds had run. The lowest hops found are given, with each sort of end in turn. Rates are from harmonic transition-state theory with quantum modes and no thermal expansion, times Skodje and Truhlar's tunnelling factor for a parabolic barrier. A prefactor is one saddle's rate divided by exp(−barrier/kT), so it includes the zero-point energy, which the barrier leaves out. Every method's rate has r²SCAN's prefactor, in which any other mode within 15 cm⁻¹ of zero counts as 15. The modes are the whole cell's, at the lower cutoff. Structures and charges are r²SCAN's. In, Ga and Zn count as bonded to O within 2.65, 2.35 and 2.5 Å, and to H within 2.45, 2.2 and 2.25. A bond to O is broken or made if it passes that by 0.15 Å on both sides. Coordinates are in Å from the O, the vacant site, the H or the middle of two H.", "film's_making": "The film is modelled by 8 cubic, periodic and stoichiometric cells of 168 atoms, with no surface and no hydrogen of their own. A learned potential cooled each from a melt, at 10 K/ps from 1,900 to 700 K, at no pressure. r²SCAN relaxed the cells to zero pressure, though a cube keeps a shear stress of about 1 GPa, and aged them: it put a vacancy (neutral, and +2) or a proton at each O, or a hydride beside each metal atom, relaxed, undid that and relaxed again, and kept any form that was over 0.04 eV lower with no O–O or metal–metal bond. A wider search can still find lower ones. A sputtered or ALD film isn't made so, and its structure may differ.", "known_errors": "At 34 sites r²SCAN's search was repeated with twice the effort and another seed. Of their 50 lowest barriers, 37 stayed within 0.05 eV. The rest moved by a median of 24%, and three several-fold, mostly as the defect began in another form. At the full cutoff and with opposite finite differences, 12 hops' r²SCAN prefactors moved by 0.08 of a decade (root mean square; 20%), but the harmonic approximation itself wasn't tested. Converged again in cells eight times as large, in r²SCAN at the lower cutoff, 61 barriers moved by 0.10 eV (root mean square; 12% of their mean), and most where the defect rearranges the film widely. Nine more had saddles whose filled level lay over r²SCAN's conduction edge or within 0.3 eV of it, and at least four of those ionised. Even with their electrons kept at the defect, the nine fell by 25% on average (17% in HSE06 at those structures), and two by over 75%. At the same structures, 31 r²SCAN barriers differed in VASP by 0.05 eV (root mean square; 6%). Against the RPA at the same structures, 36 barriers of defects with H were on average 12% lower in r²SCAN, and 7 to 8% in HSE06 and DD-PBE0, while HISS's scattered by 12%. For 24 of bare vacancies, the root mean square difference was 5% in HSE06 and DD-PBE0, 10% in r²SCAN and 14% in HISS.", "lab_check": "We found no measured barrier or rate that is known to be this defect's, so these values are unchecked. Models of films' anneals and transistors' drift that were built on like calculations have missed their tests against measurements.", "cell": {"atoms": "In12 Ga36 Zn24 O96", "side_Å": 12.82, "film's_density_g/cm³": 5.48}, "site": "cell 1, site 116 (InGa3), an O that was chosen at random, apart from its cell's others", "charges": [{"charge": "+1", "start": {"vacant_O_site_in_the_perfect_film": {"its_metals_(and_how_many_O_each_has)": "Ga at 1.86 Å (4 O), Ga at 1.87 Å (4 O), Ga at 2.19 Å (5 O), In at 2.30 Å (6 O)", "Bader_charge_e": -1.34, "electron's_potential_energy_over_the_mean_at_O_eV": -0.25}, "hydrogen_is": "H on metal", "hydrogen": [{"nearest_O_Å": 2.593, "its_metals": "Ga at 1.60 Å (3 O)", "Bader_charge_e": -0.47}]}, "search": "36 relaxations at neighbouring places, 24 NEBs and 27 saddles", "ionising": "It can give electrons to the conduction band, as it becomes a hydroxyl. In r²SCAN the lowest such way found has its top 1.42 eV over the start. That is only an upper bound, and has no rate, since the band lies well over its true edge at this k-point.", "hops": [{"hop": "H moves among the metals", "saddles_on_the_way": 2, "H_moves_Å": [4.07], "film's_change": {"furthest_move": "Ga by 1.02 Å", "move_over_0.5_Å": "1 Ga and 2 O", "bonds_broken": "1 Zn–O", "bonds_made": "1 Ga–O"}, "saddle": {"its_unstable_mode_moves_most": "H", "hydrogen": [{"nearest_O_Å": 2.401, "its_metals": "In at 1.97 Å (4 O), Ga at 2.19 Å (4 O), Zn at 2.23 Å (4 O)", "Bader_charge_e": -0.47}], "atoms_within_3.5_Å_of_the_moving_H_xyz": "H 0.00 0.00 0.00; In -0.03 -1.89 -0.53; Ga 1.80 0.46 -1.16; Zn -0.94 0.91 -1.80; Zn -1.09 -0.19 2.07; O 0.50 -0.65 -2.26; O -0.34 -1.87 1.52; O 0.73 1.99 -1.26; Zn 1.77 -0.89 1.74; O 0.73 0.56 2.48; O 2.68 -0.76 -0.10; O -2.66 0.20 -0.85", "imaginary_wavenumber_cm⁻¹": 216}, "end": {"hydrogen_is": "H on metal", "hydrogen": [{"nearest_O_Å": 2.533, "its_metals": "Zn at 1.65 Å (3 O), In at 2.13 Å (4 O)", "Bader_charge_e": -0.44}]}, "end_over_the_start_eV": {"r²SCAN": 0.81, "HSE06": 0.93, "DD-PBE0": 0.98, "HISS": 1.12, "HSE06, relaxed": 0.93}, "barrier_eV": {"r²SCAN": 1.05, "HSE06": 1.1, "DD-PBE0": 1.15, "HISS": 1.33, "HSE06, relaxed": 1.11}, "barrier's_range_across_methods": {"eV": 0.28, "percent_of_their_mean": 24}, "zero-point_change_eV": -0.11, "rates": {"100 °C": {"prefactor_THz": 110.0, "log10_of_the_rate_per_second": {"r²SCAN": -0.2, "HSE06": -0.8, "DD-PBE0": -1.5, "HISS": -3.9, "HSE06, relaxed": -0.9}, "range_in_decades": 3.8, "H's_rate_over_D's": 1.6}, "250 °C": {"prefactor_THz": 63.0, "log10_of_the_rate_per_second": {"r²SCAN": 3.7, "HSE06": 3.2, "DD-PBE0": 2.7, "HISS": 1.0, "HSE06, relaxed": 3.1}, "range_in_decades": 2.7, "H's_rate_over_D's": 1.4}, "400 °C": {"prefactor_THz": 48.0, "log10_of_the_rate_per_second": {"r²SCAN": 5.8, "HSE06": 5.4, "DD-PBE0": 5.0, "HISS": 3.7, "HSE06, relaxed": 5.4}, "range_in_decades": 2.1, "H's_rate_over_D's": 1.3}}}, {"hop": "from H on metal to a hydroxyl", "saddles_on_the_way": 2, "H_moves_Å": [2.84], "film's_change": {"furthest_move": "Ga by 1.02 Å", "move_over_0.5_Å": "1 Ga and 1 Zn", "bonds_broken": "1 Ga–O and 1 Zn–O"}, "saddle": {"its_unstable_mode_moves_most": "H", "hydrogen": [{"nearest_O_Å": 1.329, "next_O_Å": 2.51, "between_those_O_Å": 2.84, "nearest_O's_metals": "Ga at 1.85 Å (4 O), Ga at 1.89 Å (4 O)", "its_metals": "Ga at 1.89 Å (3 O), Ga at 1.94 Å (3 O)", "Bader_charge_e": -0.03}], "atoms_within_3.5_Å_of_the_moving_H_xyz": "H 0.00 0.00 0.00; O 1.31 0.19 0.12; Ga -1.02 -0.65 -1.46; Ga -1.60 0.31 1.05; Ga 1.10 1.34 -1.37; Ga 1.17 -0.24 1.91; O -0.31 0.77 2.37; O 0.25 0.21 -2.61; O 0.24 -1.90 1.93; O -0.65 -2.43 -1.16; O -0.11 2.68 -1.07; Zn -1.55 -2.63 0.70; O -2.55 -1.16 1.51; O -2.64 1.79 0.83; O -2.45 0.23 -2.24; O 2.39 -1.90 -1.55", "imaginary_wavenumber_cm⁻¹": 1164}, "end": {"hydrogen_is": "a hydroxyl", "hydrogen": [{"nearest_O_Å": 1.057, "next_O_Å": 1.44, "between_those_O_Å": 2.49, "nearest_O's_metals": "Ga at 1.86 Å (4 O), Ga at 1.92 Å (4 O)", "Bader_charge_e": 0.62}], "trapped_electrons": {"of_the_highest_filled_level": "Ga with 3 O has 18% (and gains 0.59 e), Ga with 3 O has 18% (and gains 0.60 e)", "closest_of_those_metals": "Ga–Ga at 2.50 Å, against 3.36 in the perfect film"}}, "end_over_the_start_eV": {"r²SCAN": 0.18, "HSE06": 0.08, "DD-PBE0": 0.12, "HISS": 0.22, "HSE06, relaxed": 0.08}, "barrier_eV": {"r²SCAN": 1.21, "HSE06": 1.2, "DD-PBE0": 1.25, "HISS": 1.39, "HSE06, relaxed": 1.21}, "barrier's_range_across_methods": {"eV": 0.19, "percent_of_their_mean": 15}, "zero-point_change_eV": -0.06, "rates": {"100 °C": {"prefactor_THz": 120.0, "log10_of_the_rate_per_second": {"r²SCAN": -2.3, "HSE06": -2.1, "DD-PBE0": -2.8, "HISS": -4.7, "HSE06, relaxed": -2.2}, "range_in_decades": 2.5, "H's_rate_over_D's": 3.0}, "250 °C": {"prefactor_THz": 49.0, "log10_of_the_rate_per_second": {"r²SCAN": 2.0, "HSE06": 2.1, "DD-PBE0": 1.6, "HISS": 0.3, "HSE06, relaxed": 2.1}, "range_in_decades": 1.8, "H's_rate_over_D's": 2.0}, "400 °C": {"prefactor_THz": 35.0, "log10_of_the_rate_per_second": {"r²SCAN": 4.5, "HSE06": 4.6, "DD-PBE0": 4.2, "HISS": 3.2, "HSE06, relaxed": 4.5}, "range_in_decades": 1.4, "H's_rate_over_D's": 1.7}}}, {"hop": "from H on metal to a hydroxyl", "saddles_on_the_way": 1, "H_moves_Å": [1.88], "film's_change": {"furthest_move": "O by 0.41 Å"}, "saddle": {"its_unstable_mode_moves_most": "H", "hydrogen": [{"nearest_O_Å": 1.294, "next_O_Å": 2.75, "between_those_O_Å": 3.56, "nearest_O's_metals": "Ga at 1.83 Å (4 O), Zn at 2.07 Å (4 O), Zn at 2.12 Å (5 O)", "Bader_charge_e": 0.09}], "atoms_within_3.5_Å_of_the_moving_H_xyz": "H 0.00 0.00 0.00; O -0.61 -0.36 1.08; Ga 0.85 -0.07 -1.61; Zn 0.51 -2.03 0.42; Ga -0.23 1.29 1.81; O 1.33 -1.92 -1.45; O -0.53 0.82 -2.60; O -0.99 2.54 0.75; Zn -2.46 -1.26 0.85; O 2.05 -1.33 1.73; O -1.46 -2.71 0.10; O 1.54 1.50 2.22; In -0.43 2.91 -1.26; Ga 2.90 0.37 1.63", "imaginary_wavenumber_cm⁻¹": 1216}, "end": {"hydrogen_is": "a hydroxyl", "hydrogen": [{"nearest_O_Å": 0.983, "next_O_Å": 2.58, "between_those_O_Å": 2.86, "nearest_O's_metals": "Ga at 1.89 Å (4 O), Zn at 2.19 Å (5 O), Zn at 2.24 Å (4 O)", "Bader_charge_e": 0.53}], "trapped_electrons": {"of_the_highest_filled_level": "Ga with 3 O has 20% (and gains 0.73 e)"}}, "end_over_the_start_eV": {"r²SCAN": 1.0, "HSE06": 1.09, "DD-PBE0": 1.22, "HISS": 1.51, "HSE06, relaxed": 1.0}, "barrier_eV": {"r²SCAN": 1.28, "HSE06": 1.37, "DD-PBE0": 1.46, "HISS": 1.68, "HSE06, relaxed": 1.37}, "barrier's_range_across_methods": {"eV": 0.4, "percent_of_their_mean": 28}, "zero-point_change_eV": -0.1, "rates": {"100 °C": {"prefactor_THz": 830.0, "log10_of_the_rate_per_second": {"r²SCAN": -2.3, "HSE06": -3.6, "DD-PBE0": -4.8, "HISS": -7.7, "HSE06, relaxed": -3.6}, "range_in_decades": 5.4, "H's_rate_over_D's": 3.3}, "250 °C": {"prefactor_THz": 290.0, "log10_of_the_rate_per_second": {"r²SCAN": 2.2, "HSE06": 1.2, "DD-PBE0": 0.4, "HISS": -1.7, "HSE06, relaxed": 1.3}, "range_in_decades": 3.9, "H's_rate_over_D's": 2.2}, "400 °C": {"prefactor_THz": 180.0, "log10_of_the_rate_per_second": {"r²SCAN": 4.7, "HSE06": 4.0, "DD-PBE0": 3.4, "HISS": 1.7, "HSE06, relaxed": 4.0}, "range_in_decades": 3.0, "H's_rate_over_D's": 1.8}}}]}], "note_on_the_runs": "A run of rough relaxations has up to four, with the time of all and the steps of the longest.", "run_times": ["rough r²SCAN relaxations of a search, in our DFT code, 9 runs (168 atoms): 331 to 552 s each on 8 vCPUs (AMD EPYC).", "rough r²SCAN bands, with their saddles and descents, in our DFT code, 24 runs (168 atoms): 277 to 1,905 s each on 8 vCPUs (AMD EPYC).", "r²SCAN saddle search and single point, in our DFT code, 4 runs (168 atoms): 194 to 303 s each on 8 vCPUs (AMD EPYC).", "single points in HSE06, DD-PBE0, HISS, with the search for lower states, in our DFT code, 6 runs (168 atoms): 38 to 59 s each on one H200.", "HSE06 saddle search and single point, in our DFT code, 3 runs (168 atoms): 27 to 37 s each on one H200.", "r²SCAN relaxation and single point, in our DFT code, 3 runs (168 atoms): 209 to 285 s each on 8 vCPUs (AMD EPYC).", "HSE06 relaxation and single point, in our DFT code, 3 runs (168 atoms): 21 to 39 s each on one H200.", "the whole cell's rough r²SCAN force constants, by finite differences, in our DFT code, 4 runs (168 atoms): 158 to 203 s each on one H200."]}